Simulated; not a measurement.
{"series": "Local modes of F_S–O_S in bulk 2H-MoS₂, by charge", "what_changes": "the charge", "about": "These values are gathered from the members' own records, and the series may have further members that aren't given here. A pair of members is compared in the methods that have both. The methods disagree on it if two put it in opposite orders, each by more than any stated margin, and it's otherwise too close to tell if one is within that margin. Signs are counted likewise. A percentage is null where the mean size is within the margin. Agreement between methods doesn't show that they're right.", "quantities": [{"quantity": "the harmonic wavenumber of the highest local vibrational mode of the defect's light atoms and their neighbours, in cm⁻¹", "methods_and_checks": ["Plane-wave PAW DFT in VASP, by finite displacements, in cells of 64 to 224 sites. Each method relaxes the defect itself, on one fixed lattice. A mode counts as local only outside the host's phonon bands, so a defect with none may still vibrate faster than one whose mode lies in a gap between them. Another method's value is for the mode that is highest in r²SCAN, though it may not be that method's own highest. It's r²SCAN's value times their ratio, which may be from a smaller cell or fewer k-points. A small v is a vacancy. For modes of heavier atoms, r²SCAN passed a check against 45 measured lines in semiconductors, with none in an oxide. It found no mode for one. Its harmonic values of the rest were 2.0% off on average and 9% at worst, and its changes between defects in one host were 8% off, with the right sign in 269 of the 270 that were over 3%. HSE06 was about 2% off, and PBEsol and RPBE 3 to 4% too low."], "members": [{"member": "-1", "note": "In r²SCAN it lies 11% above the host's phonon bands. The light atom with the largest share is O (76%), which is nearest to Mo at 1.99 Å and Mo at 2.06 Å.", "r²SCAN": 526.0, "HSE06": 535.0, "PBEsol": 515.0, "RPBE": 509.0}, {"member": "0", "note": "In r²SCAN it lies 13% above the host's phonon bands. The light atom with the largest share is O (77%), which is nearest to Mo at 2.02 Å and Mo at 2.04 Å.", "r²SCAN": 538.0, "HSE06": 546.0, "PBEsol": 526.0, "RPBE": 513.0}, {"member": "+1", "note": "In r²SCAN it lies 20% above the host's phonon bands. The light atom with the largest share is O (75%), which is nearest to Mo at 2.03 Å and Mo at 2.04 Å.", "r²SCAN": 571.0, "HSE06": 582.0, "PBEsol": 559.0, "RPBE": 538.0}], "agreement": {"margin": 10.0, "all methods": {"on_each_member's_sign": {"agree": 3, "disagree": 0}, "on_each_pair's_order": {"agree": 2, "disagree": 0, "too_close_to_tell": 1}}, "HSE06 against r²SCAN": {"on_each_member's_sign": {"agree": 3, "disagree": 0}, "on_each_pair's_order": {"agree": 3, "disagree": 0}, "mean_difference": 9.33, "mean_absolute_difference_as_percent_of_the_mean_size": 1.7, "mean_absolute_difference_in_changes_between_members_as_percent_of_their_mean_size": 6.7}, "PBEsol against r²SCAN": {"on_each_member's_sign": {"agree": 3, "disagree": 0}, "on_each_pair's_order": {"agree": 3, "disagree": 0}, "mean_difference": -11.7, "mean_absolute_difference_as_percent_of_the_mean_size": 2.1, "mean_absolute_difference_in_changes_between_members_as_percent_of_their_mean_size": 2.2}, "RPBE against r²SCAN": {"on_each_member's_sign": {"agree": 3, "disagree": 0}, "on_each_pair's_order": {"agree": 2, "disagree": 0, "too_close_to_tell": 1}, "mean_difference": -25.0, "mean_absolute_difference_as_percent_of_the_mean_size": 4.6, "mean_absolute_difference_in_changes_between_members_as_percent_of_their_mean_size": 35.6}}}]}